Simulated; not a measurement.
{"material": "P2/c ScNbO₄(010) on P4₂/mnm PbO₂(110)", "family": "junctions of semiconductors and insulators", "design": {"substrate": "PbO2", "film": "ScNbO4", "fit": 1}, "method": "Our DFT code. r²SCAN+rVV10 with PAW at 480 eV and a dipole correction, on two stoichiometric slabs that meet at one interface, in vacuum. A metal's slab is about 12 Å thick, and another's about 18 to 22 Å, or less in the densest crystals. The learned potential PET-MAD, with D3, thins the strained film, relaxes each slab's far face, and searches the placings of a few stored endings. It moves a magnetic metal, and some other magnets, only as a whole, and those thin as a usual metal does. For up to three pairs of endings, DFT then relaxes up to 6 Å on each side of the interface, with the rest of the film rigid, and the same atoms of each slab alone. The values are those of the pair with the highest work of separation less the cost of its two cuts, which is the potential's less what the bare slabs gain in DFT. Band edges are the unstrained bulk crystals' in HSE06, plus spin–orbit shifts from r²SCAN in VASP where an element is as heavy as Cu (in a magnet, only with Se, Br, Te or I). They are lined up by the atoms' potentials in each slab's middle, and followed to the interface along any field there. Where a metal's carriers enter r²SCAN's own bands, they are read just behind the relaxed atoms. The crystals were relaxed once beforehand in VASP's r²SCAN+rVV10, and PET-MAD ranked their faces.", "check_against_measurements": {"summary": "The valence offsets were compared with published measurements on 103 pairs, whatever face was measured, and the conduction offsets on 40, many of them derived from measured gaps. They were 0.91 and 0.93 eV off (root mean square). Half of the valence offsets were within 0.38 eV, but 19 missed by over 1 eV, and the worst by 3.9 eV. Sorted afterwards, those with a face that is said to be made neutral by a partly filled plane, or with a warning of a field, did no better than predicting no change, and those with a gap of over 6 eV were about 1.2 eV off. The work and the dipole are unchecked. About a fifth of the library was added after this comparison: most of its magnets, ordered alloys and semimetals, every crystal of over 24 atoms, and those with Pr, Nd or a noble gas.", "properties": {"valence offset": {"bar": "missed, with a mean error in a change of 0.92 eV, against a bar of 0.35 and 1.76 for predicting no change", "least_change_taken_as_resolved": "0.95 eV"}, "conduction offset": {"bar": "missed, with a mean error in a change of 0.70 eV, against a bar of 0.35 and 1.42 for predicting no change", "least_change_taken_as_resolved": "0.95 eV"}}}, "no_result": "PbO₂ has no gap in HSE06 with spin–orbit coupling.", "run_times": ["r²SCAN+rVV10 potentials and edges of a bulk crystal in our DFT code, 2 runs (6 to 12 atoms): 5 to 19 s each on 16 vCPUs (AMD EPYC, Intel Xeon).", "HSE06 band edges of a bulk crystal in our DFT code, 2 runs (6 to 12 atoms): 7 to 9 s each on 16 vCPUs (AMD EPYC).", "structure search with the learned potential PET-MAD and D3 (180 atoms): 425 s on 16 vCPUs (AMD EPYC)."]}